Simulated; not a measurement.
{"material": "P3₁21 BaZnO₂(01-12) on F-43m InAs(100)", "family": "junctions of semiconductors and insulators", "design": {"substrate": "InAs", "film": "BaZnO2", "fit": 1}, "method": "One abrupt interface between two stoichiometric slabs in vacuum, at 0 K, with the film strained to the substrate. Indices are on the axes of each space group's standard setting. Each crystal was relaxed beforehand in r²SCAN+rVV10 in VASP. The learned potential PET-MAD ranked its faces and endings, and with D3 chose the arrangement, and but for magnetic metals and some other magnets set the film's thinning and inner displacements and each slab's far face, which DFT holds as they are. r²SCAN+rVV10 in our DFT code (PAW, 480 eV, dipole correction) relaxed up to 6 Å on each side of the interface, and the same atoms of each slab alone, for up to three pairs of endings. The values are those of the pair with the highest work of separation less the cost of its two cuts, which is the potential's less what the bare slabs gain in DFT. Band edges are those of the unstrained bulk crystals in HSE06, plus any spin–orbit shift from r²SCAN in VASP, lined up by the atoms' potentials in each slab's middle, and followed to the interface along any field there.", "check_against_measurements": {"summary": "The valence offsets were compared with published measurements on 103 pairs, whatever face was measured, and the conduction offsets on 40, many of them derived from measured gaps. They were 0.91 and 0.93 eV off (root mean square). Half of the valence offsets were within 0.38 eV, but 19 missed by over 1 eV, and the worst by 3.9 eV. Sorted afterwards, those with a face that is said to be made neutral by a partly filled plane, or with a warning of a field, did no better than predicting no change, and those with a gap of over 6 eV were about 1.2 eV off. The work and the dipole are unchecked. About a fifth of the library was added after this comparison: most of its magnets, ordered alloys and semimetals, every crystal of over 24 atoms, and those with Pr, Nd or a noble gas.", "properties": {"valence offset": {"bar": "missed, with a mean error in a change of 0.92 eV, against a bar of 0.35 and 1.76 for predicting no change", "least_change_taken_as_resolved": "0.95 eV"}, "conduction offset": {"bar": "missed, with a mean error in a change of 0.70 eV, against a bar of 0.35 and 1.42 for predicting no change", "least_change_taken_as_resolved": "0.95 eV"}}}, "known_limit": "Our DFT code often warns that a k-mesh, which is shifted off Γ, lacks the crystal's symmetry. For 107 bulk crystals with that warning, the HSE06 gaps were within 0.1 eV of VASP's. Its effect on the slabs is untested.", "warnings": ["Nothing tests how far the two crystals would react in time, or whether this interface could be grown. Other faces, endings or oxygen contents can give very different values."], "caution": "Some of these results are doubtful; see the notes after them.", "substrate": {"formula": "InAs", "space_group": "F-43m", "lattice_lengths_A": [6.088, 6.088, 6.088], "face": "(100)", "cells_in_the_ending": 2, "outer_planes_before_relaxing": "In, As₂ at 1.5 Å", "on_the_relaxed_bare_face": "each element's outermost atom lies at a depth of 0.0 Å for In and 0.2 Å for As", "hse06_gap_eV": 0.29, "r2scan_rvv10_gap_without_spin_orbit_coupling_eV": 0.12, "spin_orbit_coupling_included": true, "bare_ionisation_energy_eV": 4.78, "bare_electron_affinity_eV": 4.49}, "film": {"formula": "BaZnO2", "space_group": "P3_121", "lattice_lengths_A": [5.863, 5.863, 6.701], "face": "(01-12)", "cells_in_the_ending": 1, "outer_planes_before_relaxing": "O, O at 0.3 Å, Ba₃Zn₂O at 1.2 Å, ZnO at 1.5 Å (the cut goes through a plane of O₂, and leaves it partly filled, with O)", "on_the_relaxed_bare_face": "each element's outermost atom lies at a depth of 0.0 Å for O, 0.9 Å for Ba and 1.0 Å for Zn", "note": "The lattice lengths are the unstrained crystal's, and the bare levels the strained film's.", "hse06_gap_eV": 3.98, "r2scan_rvv10_gap_without_spin_orbit_coupling_eV": 2.82, "spin_orbit_coupling_included": true, "bare_ionisation_energy_eV": 5.91, "bare_electron_affinity_eV": 1.93}, "fit": "1 cell of BaZnO₂(01-12) on 4 of InAs(100), with [2-1-10] along [001], in 74.1 Å² and 148 atoms; the film is strained by +3.8% and +0.1% in the plane and −1.8% along its normal", "values": {"valence_offset_eV": -2.01, "conduction_offset_eV": 1.68, "work_of_separation_J_per_m2": 1.19, "shortest_distance_across_A": 2.09, "interface_dipole_eV": -0.88, "alignment": "straddling (type I), with the lower conduction edge in InAs and the higher valence edge in InAs"}, "standard_errors": {}, "definitions": {"valence_offset_eV": "The film's valence edge less the substrate's.", "conduction_offset_eV": "The film's conduction edge less the substrate's.", "work_of_separation_J_per_m2": "The energy to part the interface into two relaxed slabs, with the film still strained.", "shortest_distance_across_A": "The shortest distance between an atom of the substrate and one of the film.", "interface_dipole_eV": "How far joining raises the film's levels against the substrate's, from where a common vacuum level puts them."}, "search": ["the learned potential PET-MAD, with D3's dispersion, relaxed 32 placings of 2 pairs of endings, and has a work of separation of 1.21 J/m² for this one", "InAs(100) is made neutral by a partly filled outer plane, and ends, before relaxing and in 2 cells of its face, in In, As₂ at 1.5 Å", "BaZnO₂ ends, before relaxing and in one cell of its face, in O, O at 0.3 Å, Ba₃Zn₂O at 1.2 Å, ZnO at 1.5 Å (the cut goes through a plane of O₂, and leaves it partly filled, with O)", "BaZnO₂ is chiral, and the search may have laid it in either hand"], "other_endings": ["in the same DFT with InAs ending in As, In₂ at 1.5 Å, which ranks 0.64 J/m² behind: valence offset −2.12 eV, conduction offset +1.57 eV, dipole −1.09 eV and work of separation 0.91 J/m², with a bare ionisation energy of 4.87 eV for InAs and O–As nearest across (its joined cell's furthest atom, of In, moved 1.38 Å; less sure, for a rearranged joined cell and a rearranged bare slab)"], "bonding": "shortest distance across 2.09 Å (O–In, the film's atom first); contacts within 1.17 times their covalent radii and 0.7 Å of both atoms' shortest: O–In 4.0 per nm² at 2.09–2.20 Å, Zn–As 1.3 per nm² at 2.73 Å, Zn–In 1.3 per nm² at 2.79 Å, Ba–As 4.0 per nm² at 3.37–3.46 Å", "structure": {"cell_A": [[4.305, 4.305, 0.0], [-8.609, 8.609, 0.0], [0.0, 0.0, 56.0]], "symbols": "In As As In In As As In In As As In In As As In In As As In In As As In In As As In In As As In In As As In In As As In In As As In In As As In In As As In In As As In In As As In In As As In O O Zn O Ba Ba Zn Ba O Zn O O O O Zn O Ba Ba Zn Ba O Zn O O O O Zn O Ba Ba Zn Ba O Zn O O O O Zn O Ba Ba Zn Ba O Zn O O O O Zn O Ba Ba Zn Ba O Zn O O O O Zn O Ba Ba Zn Ba O Zn O O O O Zn O Ba Ba Zn Ba O Zn O O", "substrate_atoms": 64, "positions_from_the_learned_potential_A": [[-4.3, 4.3, 7.14], [1.82, 4.31, 7.26], [-1.81, 4.31, 7.26], [-2.15, 6.46, 8.86], [-2.15, 2.15, 8.86], [-0.0, 2.15, 10.4], [0.0, 6.46, 10.4], [4.3, 4.3, 11.91], [-0.0, 4.3, 11.91], [2.15, 4.3, 13.43], [-2.15, 4.3, 13.43], [2.15, 2.15, 14.95], [-2.15, 2.15, 14.95], [-0.0, 2.15, 16.47], [0.0, 6.46, 16.47], [-4.3, 4.3, 17.99], [0.0, 4.3, 17.99], [2.15, 4.3, 19.52], [-2.15, 4.3, 19.52], [2.15, 2.15, 21.04], [2.15, 6.46, 21.04], [0.0, 2.15, 22.56], [0.0, 6.46, 22.56], [-4.3, 4.3, 24.08], [0.0, 4.3, 24.08], [2.16, 4.24, 25.67], [-2.11, 4.29, 25.54], [-2.21, 6.52, 26.92], [2.14, 6.46, 27.09], [-0.07, 2.12, 28.89], [-0.06, 7.1, 28.45], [-0.21, 4.67, 29.03], [-8.6, 8.61, 7.14], [-2.49, 8.61, 7.26], [-6.11, 8.61, 7.26], [2.15, 2.16, 8.86], [-6.46, 6.46, 8.86], [-4.3, 6.45, 10.4], [-4.3, 10.77, 10.4], [-0.0, 8.61, 11.91], [-4.3, 8.61, 11.91], [-2.15, 8.61, 13.43], [-6.46, 8.61, 13.43], [-2.15, 6.46, 14.95], [-6.46, 6.46, 14.95], [-4.3, 6.46, 16.47], [-4.3, 10.76, 16.47], [-8.61, 8.61, 17.99], [-4.3, 8.61, 17.99], [-2.15, 8.61, 19.52], [-6.46, 8.61, 19.52], [-2.15, 6.46, 21.04], [-2.15, 10.76, 21.04], [-4.3, 6.46, 22.56], [-4.3, 10.76, 22.56], [-8.61, 8.61, 24.08], [-4.3, 8.61, 24.08], [-2.18, 8.7, 25.53], [-6.47, 8.62, 25.66], [-6.42, 10.71, 27.3], [-2.16, 10.76, 27.18], [-4.23, 5.9, 28.47], [-4.25, 10.73, 28.87], [-4.12, 8.19, 29.59], [-3.02, 9.66, 48.86], [-2.59, 4.55, 48.46], [-1.21, 5.48, 47.81], [-5.73, 10.6, 47.82], [-3.51, 11.96, 47.94], [-5.02, 5.08, 48.04], [1.21, 2.71, 47.61], [2.07, 6.52, 47.76], [0.46, 4.4, 47.61], [-4.44, 9.02, 47.91], [-5.25, 7.6, 46.97], [-0.68, 6.96, 46.8], [0.14, 1.38, 46.6], [-3.38, 10.06, 45.83], [-6.04, 6.56, 45.38], [-2.17, 2.82, 45.21], [-0.07, 4.46, 44.99], [-5.82, 10.1, 45.15], [0.3, 7.74, 45.19], [-2.97, 7.5, 45.21], [-4.54, 5.26, 45.08], [-0.85, 1.31, 44.95], [2.5, 4.11, 44.22], [-5.89, 7.76, 43.89], [-0.46, 6.62, 43.68], [0.16, 2.15, 43.33], [1.71, 3.1, 42.67], [-2.97, 8.0, 42.54], [-5.15, 5.32, 42.45], [-2.38, 2.4, 42.42], [-4.82, 8.55, 42.43], [-8.07, 8.22, 42.41], [-5.39, 10.39, 42.33], [-1.67, 6.49, 42.19], [-2.64, 4.96, 41.51], [1.84, 4.28, 41.16], [-5.61, 7.47, 40.93], [-0.69, 7.3, 40.59], [-3.44, 3.94, 39.92], [-8.13, 8.85, 39.8], [-6.0, 10.47, 39.7], [-3.22, 7.55, 39.68], [2.94, 5.09, 39.68], [-0.31, 4.76, 39.66], [-1.93, 2.63, 39.58], [-6.82, 7.34, 39.44], [-3.48, 10.11, 38.76], [-3.31, 5.13, 38.41], [2.15, 4.01, 38.18], [-5.84, 8.15, 37.84], [-4.29, 9.1, 37.17], [-0.36, 5.39, 37.05], [-2.54, 2.71, 36.96], [-8.37, 8.4, 36.93], [-2.21, 5.94, 36.94], [-5.46, 5.61, 36.91], [-2.78, 7.78, 36.84], [0.94, 3.88, 36.69], [-0.03, 2.35, 36.02], [-4.16, 10.28, 35.67], [-3.02, 4.79, 35.49], [1.94, 4.72, 35.11], [-0.8, 1.3, 34.43], [-5.51, 6.1, 34.25], [-3.43, 7.87, 33.94], [-0.7, 4.87, 34.22], [-3.01, 11.11, 34.23], [-6.27, 10.79, 34.32], [-7.84, 8.67, 34.23], [-4.23, 4.55, 34.02], [-0.75, 7.26, 33.26], [-0.74, 2.34, 32.78], [-3.83, 10.35, 32.62], [-3.13, 5.18, 32.5], [-1.82, 6.32, 31.61], [2.25, 2.98, 31.8], [-8.32, 8.59, 31.57], [-5.69, 5.71, 31.46], [0.44, 3.23, 31.51], [1.38, 7.17, 31.5], [-0.4, 4.97, 31.22], [-5.24, 10.09, 31.31], [-5.78, 8.3, 31.05], [-2.7, 7.9, 31.1]], "relaxed_positions_A": [[-4.3, 4.3, 7.14], [1.82, 4.31, 7.26], [-1.81, 4.31, 7.26], [-2.15, 6.46, 8.86], [-2.15, 2.15, 8.86], [-0.0, 2.15, 10.4], [0.0, 6.46, 10.4], [4.3, 4.3, 11.91], [0.0, 4.3, 11.91], [2.15, 4.3, 13.43], [-2.15, 4.3, 13.43], [2.15, 2.15, 14.95], [-2.15, 2.15, 14.95], [0.0, 2.15, 16.47], [0.0, 6.46, 16.47], [-4.3, 4.3, 17.99], [0.0, 4.3, 17.99], [2.15, 4.3, 19.52], [-2.15, 4.3, 19.52], [2.15, 2.15, 21.04], [2.15, 6.46, 21.04], [0.0, 2.15, 22.56], [0.0, 6.46, 22.56], [-4.3, 4.3, 24.08], [0.0, 4.3, 24.08], [2.16, 4.23, 25.67], [-2.12, 4.3, 25.54], [-2.2, 6.53, 26.92], [2.14, 6.46, 27.07], [-0.08, 2.1, 28.88], [-0.06, 7.07, 28.45], [-0.22, 4.65, 29.05], [-8.6, 8.61, 7.14], [-2.49, 8.61, 7.26], [-6.11, 8.61, 7.26], [2.15, 2.16, 8.86], [-6.46, 6.46, 8.86], [-4.3, 6.45, 10.4], [-4.3, 10.77, 10.4], [0.0, 8.61, 11.91], [-4.3, 8.61, 11.91], [-2.15, 8.61, 13.43], [-6.46, 8.61, 13.43], [-2.15, 6.46, 14.95], [-6.46, 6.46, 14.95], [-4.3, 6.46, 16.47], [-4.3, 10.76, 16.47], [-8.61, 8.61, 17.99], [-4.3, 8.61, 17.99], [-2.15, 8.61, 19.52], [-6.46, 8.61, 19.52], [-2.15, 6.46, 21.04], [-2.15, 10.76, 21.04], [-4.3, 6.46, 22.56], [-4.3, 10.76, 22.56], [-8.61, 8.61, 24.08], [-4.3, 8.61, 24.08], [-2.18, 8.71, 25.52], [-6.47, 8.62, 25.66], [-6.42, 10.71, 27.31], [-2.15, 10.76, 27.18], [-4.21, 5.91, 28.48], [-4.25, 10.74, 28.87], [-4.13, 8.19, 29.62], [-3.02, 9.66, 48.88], [-2.59, 4.55, 48.47], [-1.21, 5.48, 47.83], [-5.73, 10.6, 47.83], [-3.51, 11.96, 47.95], [-5.02, 5.08, 48.05], [1.21, 2.71, 47.63], [2.07, 6.53, 47.77], [0.46, 4.4, 47.62], [-4.44, 9.02, 47.92], [-5.26, 7.6, 46.99], [-0.68, 6.96, 46.81], [0.14, 1.38, 46.61], [-3.38, 10.06, 45.84], [-6.04, 6.56, 45.39], [-2.18, 2.82, 45.22], [-0.07, 4.46, 45.0], [-5.82, 10.1, 45.16], [0.3, 7.74, 45.2], [-2.97, 7.5, 45.23], [-4.54, 5.26, 45.09], [-0.85, 1.31, 44.96], [2.49, 4.11, 44.24], [-5.89, 7.76, 43.9], [-0.46, 6.62, 43.69], [0.16, 2.15, 43.34], [1.71, 3.1, 42.68], [-2.98, 8.0, 42.56], [-5.15, 5.32, 42.46], [-2.38, 2.4, 42.43], [-4.82, 8.55, 42.44], [-8.07, 8.22, 42.42], [-5.39, 10.39, 42.34], [-1.67, 6.5, 42.2], [-2.64, 4.96, 41.52], [1.84, 4.28, 41.17], [-5.61, 7.47, 40.94], [-0.69, 7.31, 40.6], [-3.44, 3.95, 39.93], [-8.13, 8.85, 39.81], [-6.0, 10.47, 39.72], [-3.23, 7.55, 39.69], [2.94, 5.09, 39.69], [-0.31, 4.76, 39.67], [-1.94, 2.63, 39.59], [-6.82, 7.34, 39.45], [-3.49, 10.11, 38.78], [-3.31, 5.13, 38.43], [2.15, 4.01, 38.19], [-5.84, 8.15, 37.85], [-4.29, 9.1, 37.18], [-0.37, 5.39, 37.06], [-2.54, 2.71, 36.97], [-8.38, 8.4, 36.94], [-2.21, 5.94, 36.95], [-5.46, 5.61, 36.93], [-2.78, 7.78, 36.85], [0.94, 3.88, 36.71], [-0.03, 2.35, 36.03], [-4.16, 10.28, 35.68], [-3.02, 4.79, 35.5], [1.92, 4.72, 35.11], [-0.81, 1.31, 34.44], [-5.5, 6.12, 34.28], [-3.43, 7.87, 33.96], [-0.7, 4.87, 34.24], [-3.01, 11.11, 34.25], [-6.28, 10.8, 34.33], [-7.85, 8.67, 34.24], [-4.23, 4.56, 34.04], [-0.76, 7.27, 33.26], [-0.74, 2.37, 32.81], [-3.84, 10.33, 32.64], [-3.14, 5.19, 32.51], [-1.83, 6.32, 31.62], [2.26, 2.98, 31.82], [-8.32, 8.59, 31.59], [-5.69, 5.7, 31.5], [0.44, 3.24, 31.52], [1.38, 7.16, 31.53], [-0.41, 4.97, 31.22], [-5.24, 10.08, 31.33], [-5.79, 8.29, 31.06], [-2.7, 7.9, 31.11]], "largest_force_eV_per_A": 0.039}, "notes_on_the_results": {"warnings": ["InAs's bare levels, and so the dipole, are those of its partly filled plane, and may be far from a real surface's. So may the line-up, where the crystals hardly bond.", "r²SCAN all but closes InAs's gap, so its edges are less sure.", "BaZnO₂'s bare levels, and so the dipole, are those of its partly filled plane, and may be far from a real surface's. So may the line-up, where the crystals hardly bond.", "The joined cell has rearranged, moving an atom of O in BaZnO₂ by 1.5 Å, and another search could end elsewhere.", "Alone, the slab of InAs has rearranged, moving an atom of In by 1.2 Å, much as in the joined cell. Its bare levels are that slab's, and the work is measured against it."]}, "run_times": ["structure search with the learned potential PET-MAD and D3 (148 atoms): 225 s on 16 vCPUs (Intel Xeon).", "r²SCAN+rVV10 potentials and edges of a bulk crystal in our DFT code, 2 runs (2 to 12 atoms): 4 to 10 s each on 16 vCPUs (AMD EPYC, Intel Xeon).", "HSE06 band edges of a bulk crystal in our DFT code, 2 runs (2 to 12 atoms): 6 to 13 s each on 16 vCPUs (AMD EPYC).", "r²SCAN+rVV10 relaxation of a slab in our DFT code, 5 runs (64 to 148 atoms): 152 to 816 s each on 16 vCPUs (Intel Xeon).", "r²SCAN+rVV10 single point of a slab in our DFT code, 5 runs (64 to 148 atoms): 50 to 479 s each on 16 vCPUs (Intel Xeon)."]}